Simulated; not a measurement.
{"series": "Adsorption of SiMe3(NC4H8) on TiN(111)", "what_changes": "how the surface is ended", "about": "These values are gathered from the members' own records, and the series may have further members that aren't given here. A pair of members is compared in the methods that have both. The methods disagree on it if two put it in opposite orders, each by more than any stated margin, and it's otherwise too close to tell if one is within that margin. Signs are counted likewise. A percentage is null where the mean size is within the margin. Agreement between methods doesn't show that they're right.", "quantities": [{"quantity": "adsorption energy, in eV", "methods_and_checks": ["Plane-wave PAW DFT, with one adsorbate in a periodic slab's cell. A learned potential proposed the poses, r²SCAN+rVV10 relaxed the best, and the other functionals took its lowest structure, which they relaxed again on metals and left as it was elsewhere, so another form may be lower in them. Each value is for the lowest structure found in which the adsorbate stays whole, counted from the clean slab and the free adsorbate, and is negative for binding. A member that reacted in every start, or in effect in its lowest structure, is missing. Reactions weren't searched for and no barrier was calculated, so a member with no remark on a lower product may be only metastable too. Members can also differ in their cell, as each one's coverage shows, and unlike surfaces in their slab's thickness and in how fully they're ended."], "members": [{"member": "TiN(111), with a full layer of NH in the places of the next N", "note": "1.1 per nm²; hydrogen-bonded; its class is unchecked against measurements", "r²SCAN+rVV10": -0.77, "rev-vdW-DF2": -0.68, "vdW-DF2": -0.69}, {"member": "TiN(111), with a full layer of O in the places of the next N", "note": "1.1 per nm²; N bonded to the surface's Ti at 2.09 Å, with 3 Ti–N bonds of the slab opened; its class is unchecked against measurements", "r²SCAN+rVV10": -1.49, "rev-vdW-DF2": -1.34, "vdW-DF2": -1.85}, {"member": "TiN(111), with a full layer of O in the places of the next N, and H on one O in three", "note": "1.1 per nm²; no bond to the surface; the search also met a lower product of a reaction, at -1.43 eV in r²SCAN+rVV10; its class is unchecked against measurements", "r²SCAN+rVV10": -0.76, "rev-vdW-DF2": -0.64, "vdW-DF2": -0.62}], "agreement": {"margin": 0.05, "all methods": {"on_each_member's_sign": {"agree": 3, "disagree": 0}, "on_each_pair's_order": {"agree": 2, "disagree": 0, "too_close_to_tell": 1}}, "rev-vdW-DF2 against r²SCAN+rVV10": {"on_each_member's_sign": {"agree": 3, "disagree": 0}, "on_each_pair's_order": {"agree": 2, "disagree": 0, "too_close_to_tell": 1}, "mean_difference": 0.12, "mean_absolute_difference_as_percent_of_the_mean_size": 11.9, "mean_absolute_difference_in_changes_between_members_as_percent_of_their_mean_size": 8.2}, "vdW-DF2 against r²SCAN+rVV10": {"on_each_member's_sign": {"agree": 3, "disagree": 0}, "on_each_pair's_order": {"agree": 2, "disagree": 0, "too_close_to_tell": 1}, "mean_difference": -0.0467, "mean_absolute_difference_as_percent_of_the_mean_size": 19.2, "mean_absolute_difference_in_changes_between_members_as_percent_of_their_mean_size": 68.5}}}]}